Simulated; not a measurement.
{"material": "amorphous La₆₂Si₂₀Al₁₈ oxide", "family": "silicate, aluminate and oxynitride glasses", "design": {"Al": 18, "Mg": 0, "Sr": 0, "La": 62, "Y": 0, "Sc": 0, "Ta": 0, "Ti": 0, "nitrogen": 0}, "nominal_atomic_percent": {"La": 23.85, "Si": 7.69, "Al": 6.92, "O": 61.54}, "method": "One small cell of this glass, which a learned potential quenched from the melt. r²SCAN in the DFT code relaxed the atoms without spin, in a cell whose volume the potential had set, and HSE06 was run on the result. A gap lies between a cell's highest filled and lowest empty levels at Γ, so tail and defect states count. The formation energy is from the elements' crystals and O₂ and N₂ molecules, with no correction. The quench is many orders of magnitude faster than any real melt's, and the glass has no hydrogen or pores, so a deposited film may be denser or lighter. This composition may crystallise or unmix when it is really melted.", "check_against_measurements": "None of these values has been checked against measurements.", "atoms_in_the_cell": {"Al": 5, "La": 19, "O": 48, "Si": 6}, "shows_crystalline_order": false, "formation_energy_ev_per_atom": -3.459, "r2scan_gap_ev": 4.121, "hse06_gap_ev": 5.169, "relaxation": {"converged": true, "steps": 6, "energy_change_ev": -0.102, "largest_force_left_ev_per_angstrom": 0.036}, "structure_from_the_learned_potential": {"cubic_cell_side_angstrom": 10.618, "positions_angstrom": {"Al": [[0.048, 6.159, 1.48], [10.29, 1.977, 6.872], [0.381, 1.215, 1.954], [0.877, 7.185, 9.32], [6.782, 9.824, 6.272]], "La": [[2.715, 7.63, 1.831], [2.798, 3.616, 7.391], [6.681, 5.793, 0.238], [1.621, 0.06, 4.964], [6.9, 2.571, 9.101], [5.547, 8.432, 3.295], [9.329, 7.739, 4.194], [6.002, 6.368, 6.364], [1.908, 0.22, 9.366], [9.379, 5.277, 7.032], [0.425, 3.968, 3.902], [2.032, 7.045, 5.487], [6.922, 2.77, 5.652], [9.257, 9.392, 0.718], [5.878, 9.279, 9.84], [9.606, 9.058, 7.493], [5.977, 2.116, 1.859], [10.424, 3.3, 10.085], [3.134, 3.825, 0.669]], "O": [[7.129, 4.597, 7.258], [4.277, 10.483, 8.42], [7.82, 9.456, 2.863], [7.262, 6.492, 3.752], [5.309, 6.946, 8.95], [3.429, 5.005, 9.277], [5.018, 7.455, 1.218], [0.031, 0.745, 0.307], [0.194, 8.795, 9.592], [9.894, 0.339, 3.068], [8.511, 4.247, 4.555], [0.339, 8.853, 5.513], [6.902, 0.733, 0.065], [4.951, 2.422, 7.754], [8.572, 2.137, 7.223], [5.858, 8.549, 5.552], [0.329, 0.48, 7.548], [3.563, 6.378, 7.142], [0.011, 7.868, 1.916], [4.639, 0.022, 2.705], [2.641, 7.473, 9.514], [5.117, 4.265, 5.321], [2.541, 4.46, 5.011], [4.113, 6.287, 3.984], [5.689, 0.589, 6.156], [1.958, 0.732, 2.62], [5.531, 3.687, 0.069], [2.954, 9.753, 0.748], [1.581, 5.552, 2.124], [0.05, 5.974, 5.002], [2.731, 8.689, 3.872], [0.451, 6.854, 7.673], [4.095, 3.708, 2.892], [3.752, 1.6, 0.875], [3.047, 1.213, 6.528], [7.495, 1.461, 3.617], [9.319, 5.514, 2.41], [7.713, 7.967, 10.507], [0.338, 3.5, 7.558], [8.349, 4.198, 9.877], [7.011, 4.275, 2.275], [0.409, 2.948, 1.771], [0.276, 2.016, 5.213], [2.003, 2.58, 9.51], [7.274, 9.631, 7.927], [0.267, 5.879, 10.373], [8.285, 10.177, 5.275], [8.385, 7.284, 6.376]], "Si": [[3.339, 0.332, 1.788], [7.956, 5.088, 3.266], [4.491, 0.936, 7.221], [3.988, 4.662, 4.2], [3.745, 6.51, 8.769], [8.38, 0.132, 3.718]]}}, "structure_relaxed_by_dft": {"cubic_cell_side_angstrom": 10.618, "positions_angstrom": {"Al": [[0.058, 6.149, 1.48], [10.282, 1.971, 6.86], [0.386, 1.221, 1.942], [0.909, 7.185, 9.322], [6.784, 9.847, 6.272]], "La": [[2.716, 7.614, 1.883], [2.775, 3.644, 7.422], [6.68, 5.779, 0.312], [1.603, 0.058, 4.949], [6.878, 2.595, 9.074], [5.572, 8.413, 3.295], [9.331, 7.745, 4.215], [6.001, 6.374, 6.403], [1.928, 0.199, 9.368], [9.372, 5.257, 7.043], [0.456, 3.977, 3.893], [2.036, 7.045, 5.526], [6.916, 2.794, 5.625], [9.281, 9.387, 0.726], [5.88, 9.28, 9.852], [9.617, 9.043, 7.516], [5.965, 2.089, 1.836], [10.396, 3.258, 10.058], [3.074, 3.791, 0.704]], "O": [[7.114, 4.591, 7.23], [4.305, 10.508, 8.409], [7.816, 9.46, 2.847], [7.283, 6.492, 3.694], [5.314, 6.918, 8.967], [3.382, 5.011, 9.355], [5.035, 7.431, 1.238], [0.022, 0.766, 0.293], [0.235, 8.803, 9.592], [9.888, 0.32, 3.04], [8.54, 4.275, 4.579], [0.353, 8.86, 5.555], [6.91, 0.764, 0.069], [4.911, 2.459, 7.713], [8.574, 2.187, 7.226], [5.878, 8.559, 5.551], [0.31, 0.489, 7.583], [3.569, 6.29, 7.18], [0.011, 7.848, 1.943], [4.636, 10.605, 2.657], [2.67, 7.497, 9.485], [5.167, 4.326, 5.247], [2.555, 4.479, 5.025], [4.06, 6.32, 3.942], [5.694, 0.617, 6.156], [1.964, 0.763, 2.626], [5.53, 3.703, 0.081], [2.877, 9.742, 0.772], [1.583, 5.525, 2.126], [0.079, 6.001, 4.976], [2.705, 8.708, 3.906], [0.463, 6.853, 7.683], [4.045, 3.726, 2.889], [3.737, 1.561, 0.833], [3.024, 1.194, 6.526], [7.502, 1.469, 3.603], [9.326, 5.471, 2.384], [7.71, 7.992, 10.525], [0.355, 3.496, 7.542], [8.353, 4.203, 9.838], [7.02, 4.232, 2.314], [0.439, 2.95, 1.761], [0.236, 2.005, 5.191], [1.987, 2.558, 9.496], [7.295, 9.634, 7.918], [0.282, 5.886, 10.373], [8.298, 10.19, 5.269], [8.401, 7.251, 6.381]], "Si": [[3.321, 0.319, 1.777], [7.975, 5.071, 3.27], [4.479, 0.961, 7.204], [3.983, 4.695, 4.185], [3.755, 6.481, 8.797], [8.372, 0.133, 3.705]]}}, "run_times": ["a learned potential's quench at 7 K/ps in LAMMPS, 4 melts to a run, 4 runs (398 to 403 atoms): 3,754 to 3,814 s each on 4 vCPUs (AMD EPYC).", "a learned potential's quench of 6 small cells in LAMMPS (78 atoms): 210 s on 4 vCPUs (AMD EPYC).", "r²SCAN relaxation, 6 runs (78 atoms): 32 to 100 s each on 16 vCPUs (AMD EPYC, Intel Xeon).", "r²SCAN single point, 6 runs (78 atoms): 8 to 29 s each on 16 vCPUs (AMD EPYC, Intel Xeon).", "HSE06 single point, 6 runs (78 atoms): 18 to 83 s each on 16 vCPUs (AMD EPYC, Intel Xeon)."]}